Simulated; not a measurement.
{"formula": "Ag3PdF8", "space_group": "R-3m", "property": "band gap", "method": {"name": "HSE06, without phonons or spin–orbit coupling", "program": "dft", "known_error": "In our tests HSE06 and r²SCAN disagreed on which magnets are half-metals, as on Co₂MnSi and Co₂FeSi, and we have no test of one spin's gap against measurement."}, "notes": ["HSE06 exaggerates a metal's splitting of the spins, and can make a half-metal of one that really has no such gap, or no moments.", "The calculation keeps the crystal's symmetry, so it could miss a gap that needs orbitals or charges to order, or atoms to pair.", "The remaining notes are on the crystal's structure and ground state.", "Without a U, r²SCAN can turn an insulating oxide or halide with moments into a metal.", "r²SCAN can give a metal moments that are too large, or that the real one lacks, and can choose the wrong order."], "caution": "The crystal's structure or ground state is in some doubt; see the notes after the results.", "values": {"band_gap_eV": 0.0, "gap_of_one_spin_eV": 2.34, "sizes_of_the_largest_moments_within_atomic_spheres_μB": {"Ag": 0.23, "F": 0.13}}, "structure": {"cell": {"a": 7.495, "c": 10.135}, "sites": [["Ag", "9d", 0.5, 0, 0.5], ["Pd", "3b", 0, 0, 0.5], ["F", "6c", 0, 0, 0.1514], ["F", "18h", 0.1248, 0.8752, 0.6056]], "relaxed_in": "r²SCAN", "starting_structure": "a guess, made by putting other elements into another crystal's structure, and relaxing or resizing it with learned potentials"}, "ground_state": {"method": "r²SCAN", "program": "dft", "energy_above_hull_meV_per_atom": 0, "band_gap_eV": 0.0, "magnetic_order": "ferromagnetic", "kind_of_order_is_decided_in_this_method": false}, "notes_on_the_results": {"notes": ["It is a half-metal in HSE06: the majority spin has a gap of 2.34 eV, with the Fermi level about 1.0 eV above the gap's lower edge.", "In r²SCAN it is a half-metal too.", "The remaining notes are on the crystal's structure and ground state.", "The magnetic order is undecided, since the lowest states are too close to rank with confidence.", "The ground state's Fermi level lies about 0.3 eV below a gap of about 0.6 eV, with 1 hole between them for every 12 atoms."]}, "run_times": {"this_property": ["HSE06 single point with band energies (12 atoms, 108 k-points, bands at 8 k-points, spin-polarised): 5.2 min on 16 vCPUs (AMD EPYC).", "PBEsol+U single point (12 atoms, 3×3×3 k-mesh, spin-polarised): 6 s on 4 vCPUs (AMD EPYC).", "HSE06 single point (12 atoms, 108 k-points, spin-polarised): 1.7 min on 16 vCPUs (AMD EPYC).", "Together these used 1.8 vCPU-hours."]}}